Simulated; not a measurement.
{"film": "amorphous In–Ga–Zn oxide (In:Ga:Zn = 2:3:1)", "defect": "one H in an oxygen vacancy", "series": "Single H atoms in oxygen vacancies in amorphous In–Ga–Zn oxide (In:Ga:Zn = 2:3:1), from site to site", "method": "Plane-wave PAW DFT in our DFT code, at the one k-point (¼, ¼, ¼) and at the film's own fixed lattice. r²SCAN found the structures, with the middle of a smooth cutoff at 330 eV in the searches and then at 540 eV. HSE06, DD-PBE0 and HISS are single points at those structures, at 510 eV. DD-PBE0 has 1/ε∞ = 0.282 of exact exchange, by the film's calculated ε∞, and HISS is a double range-separated hybrid. An even number of electrons was relaxed without spin, and then tested for a lower magnetic state in r²SCAN, but in the hybrids only at saddles with a narrow gap. \"HSE06, relaxed\" is no single point, but has each structure converged again in HSE06. At each charge DFT relaxed starting structures about the site, and for a full shell that stayed there a learned potential proposed more. The lowest form at the site was taken, which needn't be the lowest in the cell. Where hops were searched, it then settled, step by step, into any lower minimum that it reaches with its electrons kept, either over less than 0.2 eV or, if that minimum is no hop away, by a way no higher than its lowest hop. Values are for the settled form unless they say otherwise. Only forms with the H on metal were searched, and a hydroxyl beside trapped electrons may lie lower. Further electrons count as the defect's if a metal within 4.2 Å of the H has a good share of them, so their trap may be a new bond beside it. Some starts at −1 moved metals or an O by 1 to 3 Å to make room for one, and how fast such a form arises is unknown. The learned potential followed up only the first round of those starts, and only where that gave a new or lower form. A hop moves an O or H by over 1.5 Å to another site, or changes what an H is bonded to. It keeps any trapped electrons at every minimum and saddle on its way, and in r²SCAN has a barrier back of at least 0.15 eV. Its barrier is r²SCAN's highest saddle over the start, with no zero-point energy or correction for images. Where it has several, those within 0.1 eV of that one were tested too, and some lower ones, as where its prefactor is large. Its rate adds the waiting time over any of them that lengthens the wait by a quarter or more in some method. An untested one may still be the slowest. A rate is along that one way, and counts no time in any minimum but the start. A hop's end may fall further. A single hop may be undone, so these aren't the activation energies of diffusion. Climbing-image nudged elastic bands (NEBs) ran towards the likeliest neighbouring minima. A saddle was sought at each hump, and any that converged was relaxed down both sides, until saddles, or NEBs with no hump, joined the two ends, or a few rounds had run. The lowest hops found are given, with each sort of end in turn. Rates are from harmonic transition-state theory with quantum modes and no thermal expansion, times Skodje and Truhlar's tunnelling factor for a parabolic barrier. A prefactor is one saddle's rate divided by exp(−barrier/kT), so it includes the zero-point energy, which the barrier leaves out. Every method's rate has r²SCAN's prefactor, in which any other mode within 15 cm⁻¹ of zero counts as 15. The modes are the whole cell's, at the lower cutoff. Structures and charges are r²SCAN's. In, Ga and Zn count as bonded to O within 2.65, 2.35 and 2.5 Å, and to H within 2.45, 2.2 and 2.25. A bond to O is broken or made if it passes that by 0.15 Å on both sides. Coordinates are in Å from the O, the vacant site, the H or the middle of two H.", "film's_making": "The film is modelled by 8 cubic, periodic and stoichiometric cells of 174 atoms, with no surface and no hydrogen of their own. A learned potential cooled each from a melt, at 10 K/ps from 1,900 to 700 K, at no pressure. r²SCAN relaxed the cells to zero pressure, though a cube keeps a shear stress of about 1 GPa, and aged them: it put a vacancy (neutral, and +2) or a proton at each O, or a hydride beside each metal atom, relaxed, undid that and relaxed again, and kept any form that was over 0.04 eV lower with no O–O or metal–metal bond. A wider search can still find lower ones. A sputtered or ALD film isn't made so, and its structure may differ.", "known_errors": "At 34 sites r²SCAN's search was repeated with twice the effort and another seed. Of their 50 lowest barriers, 37 stayed within 0.05 eV. The rest moved by a median of 24%, and three several-fold, mostly as the defect began in another form. At the full cutoff and with opposite finite differences, 12 hops' r²SCAN prefactors moved by 0.08 of a decade (root mean square; 20%), but the harmonic approximation itself wasn't tested. Converged again in cells eight times as large, in r²SCAN at the lower cutoff, 61 barriers moved by 0.10 eV (root mean square; 12% of their mean), and most where the defect rearranges the film widely. Nine more had saddles whose filled level lay over r²SCAN's conduction edge or within 0.3 eV of it, and at least four of those ionised. Even with their electrons kept at the defect, the nine fell by 25% on average (17% in HSE06 at those structures), and two by over 75%. At the same structures, 31 r²SCAN barriers differed in VASP by 0.05 eV (root mean square; 6%). Against the RPA at the same structures, 36 barriers of defects with H were on average 12% lower in r²SCAN, and 7 to 8% in HSE06 and DD-PBE0, while HISS's scattered by 12%. For 24 of bare vacancies, the root mean square difference was 5% in HSE06 and DD-PBE0, 10% in r²SCAN and 14% in HISS.", "lab_check": "We found no measured barrier or rate that is known to be this defect's, so these values are unchecked. Models of films' anneals and transistors' drift that were built on like calculations have missed their tests against measurements.", "cell": {"atoms": "In24 Ga36 Zn12 O102", "side_Å": 12.98, "film's_density_g/cm³": 5.81}, "site": "cell 7, site 98 (InGa2Zn), an O that was chosen at random, apart from its cell's others", "charges": [{"charge": "+1", "start": {"vacant_O_site_in_the_perfect_film": {"its_metals_(and_how_many_O_each_has)": "Ga at 1.88 Å (4 O), Ga at 1.95 Å (4 O), Zn at 2.06 Å (4 O), In at 2.54 Å (6 O)", "Bader_charge_e": -1.33, "electron's_potential_energy_over_the_mean_at_O_eV": -0.48}, "hydrogen_is": "H on metal", "hydrogen": [{"nearest_O_Å": 2.629, "its_metals": "Ga at 1.65 Å (3 O), In at 2.07 Å (5 O)", "Bader_charge_e": -0.48}]}, "search": "59 relaxations at neighbouring places, 32 NEBs and 39 saddles", "hops": [{"hop": "H moves among the metals", "saddles_on_the_way": 2, "at_the_highest": "a rearrangement on the way", "H_moves_Å": [1.79], "film's_change": {"furthest_move": "Ga by 1.06 Å", "move_over_0.5_Å": "2 Ga and 1 O", "bonds_broken": "1 In–O and 1 Ga–O", "bonds_made": "1 In–O and 1 Ga–O"}, "saddle": {"its_unstable_mode_moves_most": "Ga", "hydrogen": [{"nearest_O_Å": 2.561, "its_metals": "Zn at 1.78 Å (4 O), In at 2.15 Å (5 O)", "Bader_charge_e": -0.51}], "atoms_within_3.5_Å_of_the_moving_H_xyz": "H 0.00 0.00 0.00; Zn -0.98 -0.43 1.42; In 0.22 1.79 -1.16; Ga -0.48 -1.35 -1.81; O -0.78 0.35 -2.42; O 0.76 -0.63 2.47; O -2.88 0.16 0.39; O -1.77 -2.22 -0.93; Ga 2.27 -1.19 1.66; O 1.21 -1.48 -2.40; O -0.91 2.95 0.17; O 1.98 2.54 -0.12; O -1.61 0.90 2.72", "imaginary_wavenumber_cm⁻¹": 101}, "end": {"hydrogen_is": "H on metal", "hydrogen": [{"nearest_O_Å": 2.435, "its_metals": "Ga at 1.66 Å (3 O), Zn at 1.77 Å (4 O)", "Bader_charge_e": -0.47}]}, "end_over_the_start_eV": {"r²SCAN": 0.05, "HSE06": 0.01, "DD-PBE0": 0.0, "HISS": 0.02, "HSE06, relaxed": -0.01}, "barrier_eV": {"r²SCAN": 0.33, "HSE06": 0.3, "DD-PBE0": 0.3, "HISS": 0.39, "HSE06, relaxed": 0.22}, "barrier's_range_across_methods": {"eV": 0.17, "percent_of_their_mean": 56}, "zero-point_change_eV": -0.04, "rates": {"100 °C": {"prefactor_THz": 39.0, "log10_of_the_rate_per_second": {"r²SCAN": 9.2, "HSE06": 9.5, "DD-PBE0": 9.5, "HISS": 8.3, "HSE06, relaxed": 10.6}, "range_in_decades": 2.3, "H's_rate_over_D's": 1.3}, "250 °C": {"prefactor_THz": 31.0, "log10_of_the_rate_per_second": {"r²SCAN": 10.3, "HSE06": 10.6, "DD-PBE0": 10.6, "HISS": 9.7, "HSE06, relaxed": 11.4}, "range_in_decades": 1.7, "H's_rate_over_D's": 1.2}, "400 °C": {"prefactor_THz": 28.0, "log10_of_the_rate_per_second": {"r²SCAN": 11.0, "HSE06": 11.2, "DD-PBE0": 11.2, "HISS": 10.5, "HSE06, relaxed": 11.8}, "range_in_decades": 1.3, "H's_rate_over_D's": 1.1}}}, {"hop": "from H on metal to a hydroxyl", "saddles_on_the_way": 1, "H_moves_Å": [3.56], "film's_change": {"furthest_move": "Zn by 0.88 Å", "move_over_0.5_Å": "1 Zn and 1 In", "bonds_broken": "1 In–O and 1 Zn–O", "bonds_made": "1 Zn–O"}, "saddle": {"its_unstable_mode_moves_most": "H", "hydrogen": [{"nearest_O_Å": 1.41, "next_O_Å": 2.53, "between_those_O_Å": 2.57, "nearest_O's_metals": "Ga at 1.92 Å (4 O), In at 2.16 Å (5 O), Zn at 2.34 Å (4 O)", "its_metals": "Ga at 1.92 Å (3 O), In at 2.39 Å (5 O)", "Bader_charge_e": -0.02}], "atoms_within_3.5_Å_of_the_moving_H_xyz": "H 0.00 0.00 0.00; O -0.12 -0.77 -1.18; Ga 0.63 0.03 1.81; In -0.85 2.23 -0.09; Zn 2.10 -1.10 -0.53; O -2.16 0.80 -1.03; Ga -2.02 -1.05 -1.19; O 1.88 -1.24 1.30; In 0.82 0.54 -2.62; O 2.60 0.59 -1.42; O 0.66 2.49 -1.70; O -0.68 0.03 3.09", "imaginary_wavenumber_cm⁻¹": 1328}, "end": {"hydrogen_is": "a hydroxyl", "hydrogen": [{"nearest_O_Å": 0.97, "next_O_Å": 2.1, "between_those_O_Å": 2.87, "nearest_O's_metals": "Ga at 1.91 Å (4 O), In at 2.19 Å (5 O)", "Bader_charge_e": 0.6}], "trapped_electrons": {"of_the_highest_filled_level": "Ga with 3 O has 21% (and gains 0.64 e), In with 4 O has 18% (and gains 0.51 e)", "closest_of_those_metals": "Ga–In at 2.76 Å, against 3.94 in the perfect film"}}, "end_over_the_start_eV": {"r²SCAN": -0.06, "HSE06": -0.09, "DD-PBE0": -0.06, "HISS": 0.09, "HSE06, relaxed": -0.08}, "barrier_eV": {"r²SCAN": 1.23, "HSE06": 1.31, "DD-PBE0": 1.37, "HISS": 1.6, "HSE06, relaxed": 1.32}, "barrier's_range_across_methods": {"eV": 0.37, "percent_of_their_mean": 27}, "zero-point_change_eV": -0.09, "rates": {"100 °C": {"prefactor_THz": 2000.0, "log10_of_the_rate_per_second": {"r²SCAN": -1.3, "HSE06": -2.4, "DD-PBE0": -3.2, "HISS": -6.3, "HSE06, relaxed": -2.5}, "range_in_decades": 5.0, "H's_rate_over_D's": 4.4}, "250 °C": {"prefactor_THz": 540.0, "log10_of_the_rate_per_second": {"r²SCAN": 2.9, "HSE06": 2.1, "DD-PBE0": 1.5, "HISS": -0.7, "HSE06, relaxed": 2.0}, "range_in_decades": 3.6, "H's_rate_over_D's": 2.3}, "400 °C": {"prefactor_THz": 340.0, "log10_of_the_rate_per_second": {"r²SCAN": 5.3, "HSE06": 4.7, "DD-PBE0": 4.3, "HISS": 2.5, "HSE06, relaxed": 4.7}, "range_in_decades": 2.8, "H's_rate_over_D's": 1.8}}}, {"hop": "from H on metal to a hydroxyl", "saddles_on_the_way": 1, "H_moves_Å": [2.9], "film's_change": {"furthest_move": "Zn by 1.05 Å", "move_over_0.5_Å": "1 Zn and 1 In", "bonds_broken": "1 In–O and 1 Zn–O", "bonds_made": "1 Zn–O"}, "saddle": {"its_unstable_mode_moves_most": "H", "hydrogen": [{"nearest_O_Å": 1.438, "next_O_Å": 2.49, "between_those_O_Å": 3.0, "nearest_O's_metals": "Zn at 2.11 Å (4 O), In at 2.15 Å (6 O), In at 2.15 Å (5 O)", "its_metals": "Ga at 1.84 Å (3 O)", "Bader_charge_e": -0.04}], "atoms_within_3.5_Å_of_the_moving_H_xyz": "H 0.00 0.00 0.00; O 0.94 -0.17 -1.08; Ga -0.37 -0.61 1.69; Zn 0.37 -2.17 -0.68; O 0.59 -2.11 1.19; In -1.94 1.54 -0.24; In 1.54 1.89 -0.88; O -0.49 1.84 -1.88; In -0.48 -0.20 -2.70; O -0.31 2.62 0.79; O -1.35 -1.86 -1.68; O 2.27 1.41 1.09; Ga 0.87 1.97 2.11; O 0.62 0.39 3.11; O -3.18 0.04 -1.23; O -1.78 -0.59 2.87", "imaginary_wavenumber_cm⁻¹": 1289}, "end": {"hydrogen_is": "a hydroxyl", "hydrogen": [{"nearest_O_Å": 0.976, "next_O_Å": 2.18, "between_those_O_Å": 3.1, "nearest_O's_metals": "Zn at 2.16 Å (5 O), In at 2.23 Å (6 O), In at 2.25 Å (5 O)", "Bader_charge_e": 0.6}], "trapped_electrons": {"of_the_highest_filled_level": "Ga with 3 O has 21% (and gains 0.65 e), In with 4 O has 17% (and gains 0.50 e)", "closest_of_those_metals": "Ga–In at 2.76 Å, against 3.94 in the perfect film"}}, "end_over_the_start_eV": {"r²SCAN": -0.2, "HSE06": -0.23, "DD-PBE0": -0.19, "HISS": -0.03, "HSE06, relaxed": -0.22}, "barrier_eV": {"r²SCAN": 1.6, "HSE06": 1.71, "DD-PBE0": 1.78, "HISS": 2.06, "HSE06, relaxed": 1.72}, "barrier's_range_across_methods": {"eV": 0.46, "percent_of_their_mean": 26}, "zero-point_change_eV": -0.09, "rates": {"100 °C": {"prefactor_THz": 5100.0, "log10_of_the_rate_per_second": {"r²SCAN": -5.8, "HSE06": -7.4, "DD-PBE0": -8.4, "HISS": -12.1, "HSE06, relaxed": -7.5}, "range_in_decades": 6.2, "H's_rate_over_D's": 3.9}, "250 °C": {"prefactor_THz": 1500.0, "log10_of_the_rate_per_second": {"r²SCAN": -0.2, "HSE06": -1.3, "DD-PBE0": -2.0, "HISS": -4.6, "HSE06, relaxed": -1.4}, "range_in_decades": 4.4, "H's_rate_over_D's": 2.2}, "400 °C": {"prefactor_THz": 960.0, "log10_of_the_rate_per_second": {"r²SCAN": 3.0, "HSE06": 2.2, "DD-PBE0": 1.6, "HISS": -0.4, "HSE06, relaxed": 2.1}, "range_in_decades": 3.5, "H's_rate_over_D's": 1.8}}}]}], "note_on_the_runs": "A run of rough relaxations has up to four, with the time of all and the steps of the longest.", "run_times": ["rough r²SCAN relaxations of a search, in our DFT code, 18 runs (174 atoms): 459 to 1,280 s each on 4 vCPUs (AMD EPYC, Intel Xeon).", "rough r²SCAN bands, with their saddles and descents, in our DFT code, 19 runs (174 atoms): 263 to 3,842 s each on 8 vCPUs (AMD EPYC, Intel Xeon).", "rough r²SCAN bands, with their saddles and descents, in our DFT code, 13 runs (174 atoms): 293 to 3,019 s each on 4 vCPUs (AMD EPYC, Intel Xeon).", "r²SCAN saddle search and single point, in our DFT code, 3 runs (174 atoms): 226 to 503 s each on 8 vCPUs (AMD EPYC, Intel Xeon).", "single points in HSE06, DD-PBE0, HISS, with the search for lower states, in our DFT code, 6 runs (174 atoms): 41 to 47 s each on one H100.", "HSE06 saddle search and single point, in our DFT code, 3 runs (174 atoms): 31 to 79 s each on one H100.", "r²SCAN relaxation and single point, in our DFT code, 3 runs (174 atoms): 176 to 216 s each on 8 vCPUs (AMD EPYC).", "HSE06 relaxation and single point, in our DFT code, 3 runs (174 atoms): 26 to 33 s each on one H100.", "the whole cell's rough r²SCAN force constants, by finite differences, in our DFT code, 5 runs (174 atoms): 203 to 298 s each on one H100.", "single points in r²SCAN, HSE06, DD-PBE0, HISS, with the search for lower states, in our DFT code, 2 runs (174 atoms): 57 to 60 s each on one H100."]}